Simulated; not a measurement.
{"material": "I4mm Pb₂ZrTiO₆(100) [perovskite (110)] on Fd-3m Si(100)", "family": "junctions of semiconductors and insulators", "design": {"substrate": "Si", "film": "Pb2ZrTiO6", "fit": 1}, "method": "One abrupt interface between two stoichiometric slabs in vacuum, at 0 K, with the film strained to the substrate. Indices are on the axes of each space group's standard setting. Each crystal was relaxed beforehand in r²SCAN+rVV10 in VASP. The learned potential PET-MAD ranked its faces and endings, and with D3 chose the arrangement, and but for magnetic metals and some other magnets set the film's thinning and inner displacements and each slab's far face, which DFT holds as they are. r²SCAN+rVV10 in our DFT code (PAW, 480 eV, dipole correction) relaxed up to 6 Å on each side of the interface, and the same atoms of each slab alone, for up to three pairs of endings. The values are those of the pair with the highest work of separation less the cost of its two cuts, which is the potential's less what the bare slabs gain in DFT. That pair's bare film is then compared, by its shape, with a table, made once beforehand, of the substrates that this library's calculations relaxed for the same cut of its face. Here the most like of them lies clearly above the lowest in a cell that tiles this one, of those with no more paired anions. So the film is also started from that lowest slab, strained to fit, and relaxed and run in the same way as the search's. It ends 0.32 J/m² lower, so the work of separation, the film's bare levels and the dipole are that film's. The field that carries the film's band edges to the interface in the joined cell is still fitted with the search's own film. Band edges are those of the unstrained bulk crystals in HSE06, plus any spin–orbit shift, lined up by the atoms' potentials in each slab's middle, and followed to the interface along any field there. The spin–orbit shifts of Pb₂ZrTiO₆ are HSE06's own, on that build. They're how far the whole zone's edges move, against the mean potential, when the coupling is turned on.", "check_against_measurements": {"summary": "The valence offsets were compared with published measurements on 103 pairs, whatever face was measured, and the conduction offsets on 40, many of them derived from measured gaps. They were 0.91 and 0.93 eV off (root mean square). Half of the valence offsets were within 0.38 eV, but 19 missed by over 1 eV, and the worst by 3.9 eV. Sorted afterwards, those with a face that is said to be made neutral by a partly filled plane, or with a warning of a field, did no better than predicting no change, and those with a gap of over 6 eV were about 1.2 eV off. The work and the dipole are unchecked. About a fifth of the library was added after this comparison: most of its magnets, ordered alloys and semimetals, every crystal of over 24 atoms, and those with Pr, Nd or a noble gas.", "properties": {"valence offset": {"bar": "missed, with a mean error in a change of 0.92 eV, against a bar of 0.35 and 1.76 for predicting no change", "least_change_taken_as_resolved": "0.95 eV"}, "conduction offset": {"bar": "missed, with a mean error in a change of 0.70 eV, against a bar of 0.35 and 1.42 for predicting no change", "least_change_taken_as_resolved": "0.95 eV"}}}, "known_limit": "Our DFT code often warns that a k-mesh, which is shifted off Γ, lacks the crystal's symmetry. For 107 bulk crystals with that warning, the HSE06 gaps were within 0.1 eV of VASP's. Its effect on the slabs is untested.", "warnings": ["Pb₂ZrTiO₆ is a small ordered cell, which stands for a crystal whose mixed atoms are usually disordered. Its gap and band edges may differ from a random one's by a few tenths of an eV.", "Nothing tests how far the two crystals would react in time, or whether this interface could be grown. Other faces, endings or oxygen contents can give very different values."], "caution": "Some of these results are doubtful; see the notes after them.", "substrate": {"formula": "Si", "space_group": "Fd-3m", "lattice_lengths_A": [5.431, 5.431, 5.431], "face": "(100)", "cells_in_the_ending": 1, "outer_planes_before_relaxing": "Si, Si at 1.4 Å, Si at 2.7 Å", "hse06_gap_eV": 1.12, "r2scan_rvv10_gap_without_spin_orbit_coupling_eV": 0.72, "spin_orbit_coupling_included": false, "bare_ionisation_energy_eV": 5.26, "bare_electron_affinity_eV": 4.14}, "film": {"formula": "Pb2ZrTiO6", "space_group": "I4mm", "lattice_lengths_A": [5.683, 5.683, 8.287], "face": "(100)", "cells_in_the_ending": 1, "outer_planes_before_relaxing": "O₂, Pb₂ZrTiO₂ at 1.5 Å, O₄ at 2.9 Å (the cut goes through a plane of O₄, and leaves it partly filled, with O₂)", "on_the_relaxed_bare_face": "each element's outermost atom lies at a depth of 0.0 Å for Pb, 0.5 Å for O, 2.0 Å for Zr and 2.4 Å for Ti", "note": "The lattice lengths are the unstrained crystal's, and the bare levels the strained film's.", "hse06_gap_eV": 3.11, "r2scan_rvv10_gap_without_spin_orbit_coupling_eV": 2.58, "spin_orbit_coupling_included": true, "bare_ionisation_energy_eV": 5.31, "bare_electron_affinity_eV": 2.2}, "fit": "2 cells of Pb₂ZrTiO₆(100) on 6 of Si(100), with [010] along [001], in 88.5 Å² and 254 atoms; the film is strained by −1.7% and −4.4% in the plane and +2.6% along its normal", "values": {"valence_offset_eV": -2.2, "conduction_offset_eV": -0.2, "work_of_separation_J_per_m2": 1.48, "shortest_distance_across_A": 1.66, "interface_dipole_eV": -2.15, "alignment": "staggered (type II), with the lower conduction edge in Pb₂ZrTiO₆ and the higher valence edge in Si"}, "standard_errors": {}, "definitions": {"valence_offset_eV": "The film's valence edge less the substrate's.", "conduction_offset_eV": "The film's conduction edge less the substrate's.", "work_of_separation_J_per_m2": "The energy to part the interface into two relaxed slabs, with the film still strained.", "shortest_distance_across_A": "The shortest distance between an atom of the substrate and one of the film.", "interface_dipole_eV": "How far joining raises the film's levels against the substrate's, from where a common vacuum level puts them."}, "search": ["the learned potential PET-MAD, with D3's dispersion, relaxed 32 placings, and has a work of separation of 1.92 J/m² for this one, against its own bare slabs", "Si ends, before relaxing and in one cell of its face, in Si, Si at 1.4 Å, Si at 2.7 Å", "Pb₂ZrTiO₆ ends, before relaxing and in one cell of its face, in O₂, Pb₂ZrTiO₂ at 1.5 Å, O₄ at 2.9 Å (the cut goes through a plane of O₄, and leaves it partly filled, with O₂)", "Pb₂ZrTiO₆'s indices are on its ordered cell's axes, and its (100) is the (110) face of its parent perovskite", "the far face of Si, away from the interface, is capped with hydrogen, which the count of atoms includes"], "other_endings": [], "bonding": "shortest distance across 1.66 Å (O–Si, the film's atom first); contacts within 1.17 times their covalent radii and 0.7 Å of both atoms' shortest: O–Si 6.8 per nm² at 1.66–1.69 Å, Pb–Si 1.1 per nm² at 2.71 Å", "structure": {"cell_A": [[3.84, 3.84, 0.0], [-11.521, 11.521, 0.0], [0.0, 0.0, 57.6]], "symbols": "Si Si Si Si Si Si Si Si Si Si Si Si Si Si Si Si Si H H Si Si Si Si Si Si Si Si Si Si Si Si Si Si Si Si Si H H Si Si Si Si Si Si Si Si Si Si Si Si Si Si Si Si Si H H Si Si Si Si Si Si Si Si Si Si Si Si Si Si Si Si Si H H Si Si Si Si Si Si Si Si Si Si Si Si Si Si Si Si Si H H Si Si Si Si Si Si Si Si Si Si Si Si Si Si Si Si Si H H O O Pb Pb Zr Ti O O O O O O Pb Pb Zr Ti O O O O O O Pb Pb Zr Ti O O O O O O Pb Pb Zr Ti O O O O O O Pb Pb Zr Ti O O O O O O Pb Pb Zr Ti O O O O O O Pb Pb Zr Ti O O O O O O Pb Pb Zr Ti O O O O O O Pb Pb Zr Ti O O O O O O Pb Pb Zr Ti O O O O O O Pb Pb Zr Ti O O O O O O Pb Pb Zr Ti O O O O O O Pb Pb Zr Ti O O O O O O Pb Pb Zr Ti O O O O", "substrate_atoms": 114, "positions_from_the_learned_potential_A": [[-5.76, 9.9, 7.94], [-7.68, 9.58, 9.24], [-3.84, 11.5, 10.59], [-5.76, 7.68, 11.95], [-5.76, 9.6, 13.3], [-7.68, 9.6, 14.66], [-7.68, 7.68, 16.02], [-5.76, 7.68, 17.38], [-5.76, 9.6, 18.73], [-7.68, 9.6, 20.09], [-7.68, 7.68, 21.45], [-5.76, 7.68, 22.81], [-5.76, 9.6, 24.17], [-7.67, 9.56, 25.48], [-3.8, 11.44, 26.81], [-5.86, 7.65, 28.35], [-6.56, 9.71, 29.34], [-5.77, 11.37, 7.72], [-5.76, 9.34, 6.57], [-9.6, 9.9, 7.94], [-7.68, 13.42, 9.24], [-7.68, 11.5, 10.59], [-5.76, 11.52, 11.95], [-5.76, 13.44, 13.3], [-7.68, 13.44, 14.66], [-7.68, 11.52, 16.02], [-5.76, 11.52, 17.38], [-5.76, 13.44, 18.73], [-7.68, 13.44, 20.09], [-7.68, 11.52, 21.45], [-5.76, 11.52, 22.81], [-5.76, 13.44, 24.17], [-7.68, 13.52, 25.45], [-7.66, 11.57, 26.65], [-5.79, 11.49, 28.01], [-8.95, 9.52, 29.21], [-9.61, 11.37, 7.72], [-5.76, 13.18, 6.57], [-1.92, 6.06, 7.94], [-3.84, 5.74, 9.24], [0.0, 7.66, 10.59], [-1.92, 3.84, 11.95], [-1.92, 5.76, 13.3], [-3.84, 5.76, 14.66], [-0.0, 7.68, 16.02], [-1.92, 3.84, 17.38], [-1.92, 5.76, 18.73], [-3.84, 5.76, 20.09], [-3.84, 3.84, 21.45], [-1.92, 3.84, 22.81], [-1.92, 5.76, 24.17], [-3.85, 5.78, 25.59], [-0.06, 7.72, 27.0], [-1.92, 3.85, 28.29], [-1.56, 5.69, 29.77], [-1.93, 7.53, 7.72], [-1.92, 5.5, 6.57], [-5.76, 6.06, 7.94], [-3.84, 9.58, 9.24], [-3.84, 7.66, 10.59], [-1.92, 7.68, 11.95], [-5.76, 5.76, 13.3], [-3.84, 9.6, 14.66], [-3.84, 7.68, 16.02], [-1.92, 7.68, 17.38], [-5.76, 5.76, 18.73], [-3.84, 9.6, 20.09], [-3.84, 7.68, 21.45], [-1.92, 7.68, 22.81], [-5.76, 5.76, 24.17], [-3.83, 9.51, 25.53], [-3.85, 7.68, 27.06], [-1.93, 7.71, 28.51], [-2.15, 9.67, 29.9], [-5.77, 7.53, 7.72], [-1.92, 9.34, 6.57], [1.92, 2.22, 7.94], [-0.0, 1.9, 9.24], [-7.68, 15.34, 10.59], [-9.6, 11.52, 11.95], [1.92, 1.92, 13.3], [0.0, 1.92, 14.66], [0.0, 0.0, 16.02], [-9.6, 11.52, 17.38], [-9.6, 13.44, 18.73], [0.0, 1.92, 20.09], [0.0, 0.0, 21.45], [-9.6, 11.52, 22.81], [1.92, 1.92, 24.17], [-0.01, 1.91, 25.52], [-0.0, 0.01, 26.9], [-9.47, 11.51, 28.07], [-9.28, 13.32, 29.52], [1.91, 3.69, 7.72], [-9.6, 13.18, 6.57], [-1.92, 2.22, 7.94], [-0.0, 5.74, 9.24], [0.0, 3.82, 10.59], [1.92, 3.84, 11.95], [1.92, 5.76, 13.3], [0.0, 5.76, 14.66], [-0.0, 3.84, 16.02], [1.92, 3.84, 17.38], [-1.92, 1.92, 18.73], [0.0, 5.76, 20.09], [0.0, 3.84, 21.45], [1.92, 3.84, 22.81], [1.92, 5.76, 24.17], [-0.01, 5.79, 25.56], [-0.03, 3.83, 26.87], [1.88, 3.76, 28.22], [1.65, 5.71, 29.51], [-1.93, 3.69, 7.72], [1.92, 5.5, 6.57], [-8.27, 14.45, 51.03], [-2.06, 3.49, 50.94], [-0.53, 7.94, 50.0], [2.31, 5.2, 50.09], [-9.5, 13.42, 49.94], [-1.11, 4.48, 49.79], [0.48, 3.22, 50.07], [-2.22, 6.06, 49.94], [-1.64, 3.78, 48.21], [0.29, 5.64, 48.85], [-8.76, 14.08, 48.25], [-10.59, 12.09, 48.53], [0.32, 3.2, 46.83], [-2.6, 6.27, 46.99], [0.87, 6.52, 47.06], [-7.73, 15.23, 47.09], [-0.57, 7.87, 47.07], [2.5, 5.03, 47.01], [-8.57, 14.05, 45.64], [-10.53, 12.09, 45.59], [-1.84, 3.49, 45.48], [0.04, 5.36, 45.53], [-0.63, 8.17, 44.12], [2.22, 5.34, 44.1], [-9.68, 13.3, 44.1], [-1.03, 4.67, 44.1], [0.4, 3.09, 44.09], [-2.4, 5.88, 44.11], [-1.85, 3.49, 42.72], [0.03, 5.36, 42.67], [-8.56, 14.05, 42.56], [-10.53, 12.08, 42.62], [0.33, 3.37, 41.2], [-2.58, 6.3, 41.19], [0.88, 6.58, 41.19], [-7.75, 15.23, 41.19], [-0.56, 7.89, 41.18], [2.4, 4.92, 41.19], [-8.57, 14.05, 39.81], [-10.53, 12.09, 39.76], [-1.84, 3.49, 39.65], [0.04, 5.36, 39.7], [-0.63, 8.17, 38.28], [2.22, 5.34, 38.27], [-9.68, 13.3, 38.27], [-1.03, 4.67, 38.27], [0.4, 3.09, 38.26], [-2.4, 5.88, 38.28], [-1.85, 3.49, 36.89], [0.03, 5.36, 36.84], [-8.75, 14.11, 36.68], [-10.64, 12.09, 36.87], [0.61, 3.22, 35.64], [-2.46, 6.25, 35.42], [0.98, 6.53, 35.35], [-7.71, 15.2, 35.31], [-0.55, 7.85, 35.39], [2.36, 4.94, 35.34], [-8.6, 14.1, 34.07], [-10.46, 12.23, 34.1], [-1.99, 3.7, 33.71], [-0.17, 5.71, 33.71], [-0.56, 8.01, 32.61], [2.71, 4.95, 31.82], [-9.6, 13.18, 32.59], [-0.82, 4.49, 32.6], [0.59, 3.37, 32.34], [-2.01, 5.45, 31.37], [0.06, 5.73, 30.06], [1.12, 1.3, 30.67], [-2.51, 8.69, 51.03], [-7.82, 9.25, 50.94], [-6.29, 13.7, 50.0], [-3.45, 10.96, 50.09], [-3.74, 7.66, 49.94], [-6.87, 10.24, 49.79], [-5.28, 8.98, 50.07], [-7.98, 11.82, 49.94], [-7.4, 9.54, 48.21], [-5.47, 11.4, 48.85], [-3.0, 8.32, 48.25], [-4.83, 6.33, 48.53], [-5.44, 8.96, 46.83], [-8.36, 12.03, 46.99], [-4.89, 12.28, 47.06], [-1.97, 9.47, 47.09], [-6.33, 13.63, 47.07], [-3.26, 10.79, 47.01], [-2.81, 8.29, 45.64], [-4.77, 6.33, 45.59], [-7.6, 9.25, 45.48], [-5.73, 11.12, 45.53], [-6.39, 13.93, 44.12], [-3.54, 11.1, 44.1], [-3.92, 7.54, 44.1], [-6.79, 10.43, 44.1], [-5.36, 8.85, 44.09], [-8.16, 11.64, 44.11], [-7.61, 9.25, 42.72], [-5.73, 11.13, 42.67], [-2.8, 8.29, 42.56], [-4.77, 6.32, 42.62], [-5.43, 9.13, 41.2], [-8.34, 12.06, 41.19], [-4.88, 12.34, 41.19], [-1.99, 9.47, 41.19], [-6.32, 13.65, 41.18], [-3.36, 10.68, 41.19], [-2.81, 8.29, 39.81], [-4.77, 6.33, 39.76], [-7.6, 9.25, 39.65], [-5.73, 11.12, 39.7], [-6.39, 13.93, 38.28], [-3.54, 11.1, 38.27], [-3.92, 7.54, 38.27], [-6.79, 10.43, 38.27], [-5.36, 8.85, 38.26], [-8.16, 11.64, 38.28], [-7.61, 9.25, 36.89], [-5.73, 11.13, 36.84], [-2.9, 8.28, 36.6], [-4.83, 6.33, 36.76], [-5.35, 9.11, 35.52], [-8.26, 12.04, 35.46], [-4.89, 12.36, 35.32], [-1.97, 9.44, 35.32], [-6.39, 13.63, 35.57], [-3.33, 10.66, 35.24], [-2.65, 8.15, 33.71], [-4.57, 6.2, 33.87], [-8.06, 9.36, 33.63], [-5.97, 11.07, 34.09], [-6.93, 13.88, 31.15], [-4.07, 11.14, 31.36], [-4.16, 7.58, 32.44], [-6.93, 10.39, 32.72], [-5.56, 8.76, 32.78], [-8.05, 11.84, 32.36], [-6.26, 10.25, 30.88], [-4.75, 6.28, 30.96]], "relaxed_positions_A": [[-5.76, 9.9, 7.94], [-7.68, 9.58, 9.24], [-3.84, 11.5, 10.59], [-5.76, 7.68, 11.95], [-5.76, 9.6, 13.3], [-7.68, 9.6, 14.66], [-7.68, 7.68, 16.02], [-5.76, 7.68, 17.38], [-5.76, 9.6, 18.73], [-7.68, 9.6, 20.09], [-7.68, 7.68, 21.45], [-5.76, 7.68, 22.81], [-5.76, 9.6, 24.17], [-7.67, 9.56, 25.48], [-3.79, 11.45, 26.8], [-5.84, 7.68, 28.32], [-6.58, 9.73, 29.32], [-5.77, 11.37, 7.72], [-5.76, 9.34, 6.57], [-9.6, 9.9, 7.94], [-7.68, 13.42, 9.24], [-7.68, 11.5, 10.59], [-5.76, 11.52, 11.95], [-5.76, 13.44, 13.3], [-7.68, 13.44, 14.66], [-7.68, 11.52, 16.02], [-5.76, 11.52, 17.38], [-5.76, 13.44, 18.73], [-7.68, 13.44, 20.09], [-7.68, 11.52, 21.45], [-5.76, 11.52, 22.81], [-5.76, 13.44, 24.17], [-7.68, 13.51, 25.46], [-7.66, 11.56, 26.68], [-5.76, 11.49, 28.02], [-8.93, 9.49, 29.23], [-9.61, 11.37, 7.72], [-5.76, 13.18, 6.57], [-1.92, 6.06, 7.94], [-3.84, 5.74, 9.24], [0.0, 7.66, 10.59], [-1.92, 3.84, 11.95], [-1.92, 5.76, 13.3], [-3.84, 5.76, 14.66], [0.0, 7.68, 16.02], [-1.92, 3.84, 17.38], [-1.92, 5.76, 18.73], [-3.84, 5.76, 20.09], [-3.84, 3.84, 21.45], [-1.92, 3.84, 22.81], [-1.92, 5.76, 24.17], [-3.85, 5.78, 25.6], [-0.05, 7.7, 27.0], [-1.91, 3.82, 28.3], [-1.54, 5.66, 29.76], [-1.93, 7.53, 7.72], [-1.92, 5.5, 6.57], [-5.76, 6.06, 7.94], [-3.84, 9.58, 9.24], [-3.84, 7.66, 10.59], [-1.92, 7.68, 11.95], [-5.76, 5.76, 13.3], [-3.84, 9.6, 14.66], [-3.84, 7.68, 16.02], [-1.92, 7.68, 17.38], [-5.76, 5.76, 18.73], [-3.84, 9.6, 20.09], [-3.84, 7.68, 21.45], [-1.92, 7.68, 22.81], [-5.76, 5.76, 24.17], [-3.82, 9.52, 25.52], [-3.83, 7.69, 27.05], [-1.92, 7.71, 28.52], [-2.13, 9.72, 29.84], [-5.77, 7.53, 7.72], [-1.92, 9.34, 6.57], [1.92, 2.22, 7.94], [-0.0, 1.9, 9.24], [-7.68, 15.34, 10.59], [-9.6, 11.52, 11.95], [1.92, 1.92, 13.3], [0.0, 1.92, 14.66], [0.0, 0.0, 16.02], [-9.6, 11.52, 17.38], [-9.6, 13.44, 18.73], [0.0, 1.92, 20.09], [0.0, 0.0, 21.45], [-9.6, 11.52, 22.81], [1.92, 1.92, 24.17], [-0.01, 1.91, 25.51], [0.0, 0.01, 26.88], [-9.5, 11.5, 28.09], [-9.25, 13.34, 29.48], [1.91, 3.69, 7.72], [-9.6, 13.18, 6.57], [-1.92, 2.22, 7.94], [-0.0, 5.74, 9.24], [0.0, 3.82, 10.59], [1.92, 3.84, 11.95], [1.92, 5.76, 13.3], [0.0, 5.76, 14.66], [0.0, 3.84, 16.02], [1.92, 3.84, 17.38], [-1.92, 1.92, 18.73], [0.0, 5.76, 20.09], [0.0, 3.84, 21.45], [1.92, 3.84, 22.81], [1.92, 5.76, 24.17], [-0.01, 5.79, 25.57], [-0.02, 3.82, 26.87], [1.9, 3.77, 28.21], [1.66, 5.67, 29.54], [-1.93, 3.69, 7.72], [1.92, 5.5, 6.57], [-8.29, 14.45, 51.03], [-2.09, 3.49, 50.94], [-0.55, 7.94, 50.01], [2.29, 5.21, 50.09], [-9.52, 13.42, 49.94], [-1.13, 4.49, 49.79], [0.46, 3.23, 50.07], [-2.24, 6.06, 49.95], [-1.66, 3.78, 48.21], [0.27, 5.64, 48.85], [-8.78, 14.08, 48.26], [-10.61, 12.09, 48.53], [0.3, 3.2, 46.83], [-2.62, 6.27, 46.99], [0.85, 6.52, 47.07], [-7.75, 15.23, 47.1], [-0.59, 7.87, 47.07], [2.48, 5.03, 47.01], [-8.59, 14.06, 45.64], [-10.55, 12.09, 45.59], [-1.86, 3.49, 45.48], [0.01, 5.37, 45.54], [-0.65, 8.18, 44.12], [2.2, 5.34, 44.11], [-9.7, 13.31, 44.1], [-1.05, 4.67, 44.11], [0.37, 3.09, 44.1], [-2.42, 5.88, 44.11], [-1.87, 3.5, 42.73], [0.01, 5.37, 42.67], [-8.58, 14.05, 42.57], [-10.55, 12.09, 42.62], [0.31, 3.38, 41.2], [-2.6, 6.3, 41.19], [0.86, 6.58, 41.19], [-7.77, 15.23, 41.19], [-0.59, 7.89, 41.18], [2.38, 4.92, 41.19], [-8.59, 14.06, 39.81], [-10.55, 12.09, 39.76], [-1.86, 3.49, 39.65], [0.01, 5.37, 39.7], [-0.65, 8.18, 38.28], [2.2, 5.34, 38.27], [-9.7, 13.31, 38.27], [-1.05, 4.67, 38.27], [0.37, 3.09, 38.26], [-2.42, 5.88, 38.28], [-1.87, 3.5, 36.89], [0.01, 5.37, 36.84], [-8.8, 14.08, 36.65], [-10.71, 12.07, 36.94], [0.56, 3.22, 35.61], [-2.5, 6.23, 35.41], [0.94, 6.55, 35.35], [-7.75, 15.18, 35.33], [-0.55, 7.88, 35.44], [2.34, 4.94, 35.35], [-8.56, 14.13, 34.02], [-10.43, 12.26, 34.21], [-2.01, 3.74, 33.72], [-0.25, 5.77, 33.71], [-0.57, 8.04, 32.54], [2.68, 4.98, 31.92], [-9.64, 13.15, 32.62], [-0.83, 4.52, 32.59], [0.64, 3.45, 32.45], [-2.04, 5.44, 31.35], [0.08, 5.68, 30.12], [1.18, 1.45, 30.69], [-2.53, 8.69, 51.03], [-7.85, 9.26, 50.94], [-6.31, 13.7, 50.01], [-3.47, 10.97, 50.09], [-3.76, 7.66, 49.94], [-6.89, 10.25, 49.79], [-5.31, 8.99, 50.07], [-8.0, 11.82, 49.95], [-7.42, 9.54, 48.21], [-5.49, 11.4, 48.85], [-3.02, 8.32, 48.26], [-4.85, 6.33, 48.53], [-5.46, 8.96, 46.83], [-8.38, 12.04, 46.99], [-4.91, 12.28, 47.07], [-1.99, 9.47, 47.1], [-6.35, 13.64, 47.07], [-3.28, 10.79, 47.01], [-2.83, 8.3, 45.64], [-4.79, 6.33, 45.59], [-7.62, 9.25, 45.48], [-5.75, 11.13, 45.54], [-6.41, 13.94, 44.12], [-3.56, 11.1, 44.11], [-3.94, 7.54, 44.1], [-6.81, 10.43, 44.11], [-5.39, 8.85, 44.1], [-8.18, 11.64, 44.11], [-7.63, 9.26, 42.73], [-5.75, 11.13, 42.67], [-2.82, 8.29, 42.57], [-4.79, 6.33, 42.62], [-5.45, 9.14, 41.2], [-8.36, 12.06, 41.19], [-4.9, 12.35, 41.19], [-2.01, 9.47, 41.19], [-6.35, 13.65, 41.18], [-3.38, 10.68, 41.19], [-2.83, 8.3, 39.81], [-4.79, 6.33, 39.76], [-7.62, 9.25, 39.65], [-5.75, 11.13, 39.7], [-6.41, 13.94, 38.28], [-3.56, 11.1, 38.27], [-3.94, 7.54, 38.27], [-6.81, 10.43, 38.27], [-5.39, 8.85, 38.26], [-8.18, 11.64, 38.28], [-7.63, 9.26, 36.89], [-5.75, 11.13, 36.84], [-2.91, 8.31, 36.63], [-4.84, 6.35, 36.76], [-5.34, 9.1, 35.51], [-8.24, 12.0, 35.47], [-4.9, 12.36, 35.3], [-1.98, 9.42, 35.31], [-6.4, 13.64, 35.61], [-3.35, 10.67, 35.24], [-2.66, 8.16, 33.73], [-4.55, 6.2, 33.86], [-8.11, 9.42, 33.6], [-6.04, 11.09, 34.14], [-6.98, 13.94, 31.07], [-4.07, 11.1, 31.32], [-4.19, 7.61, 32.46], [-6.94, 10.41, 32.7], [-5.59, 8.77, 32.86], [-8.03, 11.89, 32.33], [-6.26, 10.22, 30.88], [-4.77, 6.31, 30.95]], "largest_force_eV_per_A": 0.064}, "notes_on_the_results": {"warnings": ["Alone, the slab of Si has states deep in its gap, as a face that isn't fully reconstructed does. Its bare levels, the dipole and the work may therefore be far from a real surface's, and so may the line-up where the crystals hardly bond.", "In the slab of Pb₂ZrTiO₆, the elements' potentials have shifted from the bulk's by amounts that differ by 0.26 eV, and their mean places its edges.", "Pb₂ZrTiO₆'s bare levels, and so the dipole, are those of its partly filled plane, and may be far from a real surface's. So may the line-up, where the crystals hardly bond.", "The joined cell has next to no gap in r²SCAN, so the offsets depend on how the states there are filled.", "The joined cell has rearranged, moving an atom of Pb in Pb₂ZrTiO₆ by 1.5 Å, and another search could end elsewhere.", "The crystals have begun to react or mix, and the values include that. These atoms have lost at least half of their shortest bonds to their own crystal, and are bonded to the other: 1 O of Pb₂ZrTiO₆ (from Ti to Si) and 2 Pb of Pb₂ZrTiO₆ (from O to Si).", "Alone, the slab of Pb₂ZrTiO₆ has rearranged, moving an atom of O by 2.9 Å. Its bare levels are that slab's, and the work is measured against it.", "The joined cell is the search's own, and wasn't started again from the lower bare film, so it may not be the lowest. A lower one would have a higher work, and could have another line-up and dipole.", "The comparison with measurements had each search's own bare slabs and joined cell, so it doesn't test a work that is found this way.", "The comparison with measurements had no search of the whole zone, and took every spin–orbit shift from r²SCAN, so it doesn't test how the edges of Pb₂ZrTiO₆ are found here."]}, "run_times": ["structure search with the learned potential PET-MAD and D3 (254 atoms): 670 s on 16 vCPUs (Intel Xeon).", "r²SCAN+rVV10 potentials and edges of a bulk crystal in our DFT code, 2 runs (2 to 10 atoms): 5 to 7 s each on 16 vCPUs (AMD EPYC, Intel Xeon).", "HSE06 band edges of a bulk crystal in our DFT code, 2 runs (2 to 10 atoms): 6 to 39 s each on 16 vCPUs (Intel Xeon).", "r²SCAN+rVV10 relaxation of a slab in our DFT code, 3 runs (114 to 254 atoms): 197 to 810 s each on 16 vCPUs (AMD EPYC).", "r²SCAN+rVV10 single point of a slab in our DFT code, 3 runs (114 to 254 atoms): 80 to 314 s each on 16 vCPUs (AMD EPYC).", "r²SCAN+rVV10 relaxation of the film that starts from the table's slab in our DFT code (140 atoms): 256 s on 16 vCPUs (Intel Xeon).", "r²SCAN+rVV10 single point of the film that starts from the table's slab in our DFT code (140 atoms): 133 s on 16 vCPUs (Intel Xeon).", "HSE06 band edges of Si, at listed points and over the zone, in our DFT code (2 atoms): 7 s on 16 vCPUs (AMD EPYC).", "HSE06 band edges of Pb₂ZrTiO₆, at listed points and over the zone, in our DFT code (10 atoms): 21 s on 16 vCPUs (AMD EPYC).", "HSE06 band edges of Pb₂ZrTiO₆ over the zone, without and with spin–orbit coupling, each started from r²SCAN, in our DFT code (10 atoms): 351 s on 16 vCPUs (Intel Xeon)."]}